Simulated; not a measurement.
{"material": "P6₃mc AlN(10-10) on P6₃/mmc BN(0001)", "family": "junctions of semiconductors and insulators", "design": {"substrate": "BN", "film": "AlN", "fit": 1}, "method": "One abrupt interface between two stoichiometric slabs in vacuum, at 0 K, with the film strained to the substrate. Indices are on the axes of each space group's standard setting. Each crystal was relaxed beforehand in r²SCAN+rVV10 in VASP. The learned potential PET-MAD ranked its faces and endings, and with D3 chose the arrangement, and but for magnetic metals and some other magnets set the film's thinning and inner displacements and each slab's far face, which DFT holds as they are. r²SCAN+rVV10 in our DFT code (PAW, 480 eV, dipole correction) relaxed up to 6 Å on each side of the interface, and the same atoms of each slab alone, for up to three pairs of endings. The values are those of the pair with the highest work of separation less the cost of its two cuts, which is the potential's less what the bare slabs gain in DFT. Band edges are those of the unstrained bulk crystals in HSE06, plus any spin–orbit shift from r²SCAN in VASP, lined up by the atoms' potentials in each slab's middle, and followed to the interface along any field there.", "check_against_measurements": {"summary": "The valence offsets were compared with published measurements on 103 pairs, whatever face was measured, and the conduction offsets on 40, many of them derived from measured gaps. They were 0.91 and 0.93 eV off (root mean square). Half of the valence offsets were within 0.38 eV, but 19 missed by over 1 eV, and the worst by 3.9 eV. Sorted afterwards, those with a face that is said to be made neutral by a partly filled plane, or with a warning of a field, did no better than predicting no change, and those with a gap of over 6 eV were about 1.2 eV off. The work and the dipole are unchecked. About a fifth of the library was added after this comparison: most of its magnets, ordered alloys and semimetals, every crystal of over 24 atoms, and those with Pr, Nd or a noble gas.", "properties": {"valence offset": {"bar": "missed, with a mean error in a change of 0.92 eV, against a bar of 0.35 and 1.76 for predicting no change", "least_change_taken_as_resolved": "0.95 eV"}, "conduction offset": {"bar": "missed, with a mean error in a change of 0.70 eV, against a bar of 0.35 and 1.42 for predicting no change", "least_change_taken_as_resolved": "0.95 eV"}}}, "warnings": ["Nothing tests how far the two crystals would react in time, or whether this interface could be grown. Other faces, endings or oxygen contents can give very different values."], "substrate": {"formula": "BN", "space_group": "P6_3/mmc", "lattice_lengths_A": [2.502, 2.502, 6.471], "face": "(0001)", "cells_in_the_ending": 1, "outer_planes_before_relaxing": "BN, BN at 3.2 Å", "on_the_relaxed_bare_face": "each element's outermost atom lies at a depth of 0.0 Å for B and 0.0 Å for N", "hse06_gap_eV": 5.52, "r2scan_rvv10_gap_without_spin_orbit_coupling_eV": 4.72, "spin_orbit_coupling_included": false, "bare_ionisation_energy_eV": 6.58, "bare_electron_affinity_eV": 1.07}, "film": {"formula": "AlN", "space_group": "P6_3mc", "lattice_lengths_A": [3.102, 3.102, 4.972], "face": "(10-10)", "cells_in_the_ending": 1, "outer_planes_before_relaxing": "AlN, AlN at 0.9 Å, AlN at 2.7 Å", "on_the_relaxed_bare_face": "each element's outermost atom lies at a depth of 0.0 Å for N and 0.2 Å for Al", "note": "The lattice lengths are the unstrained crystal's, and the bare levels the strained film's.", "hse06_gap_eV": 5.64, "r2scan_rvv10_gap_without_spin_orbit_coupling_eV": 4.88, "spin_orbit_coupling_included": false, "bare_ionisation_energy_eV": 6.89, "bare_electron_affinity_eV": 1.25}, "fit": "4 cells of AlN(10-10) on 12 of BN(0001), with [0001] along [11-20], in 65.1 Å² and 256 atoms; the film is strained by +4.8% and +0.7% in the plane and −1.7% along its normal", "values": {"valence_offset_eV": -0.05, "conduction_offset_eV": 0.08, "work_of_separation_J_per_m2": 0.37, "shortest_distance_across_A": 1.7, "interface_dipole_eV": 0.26, "alignment": "between types I and II, as the two valence edges are nearly level"}, "standard_errors": {}, "definitions": {"valence_offset_eV": "The film's valence edge less the substrate's.", "conduction_offset_eV": "The film's conduction edge less the substrate's.", "work_of_separation_J_per_m2": "The energy to part the interface into two relaxed slabs, with the film still strained.", "shortest_distance_across_A": "The shortest distance between an atom of the substrate and one of the film.", "interface_dipole_eV": "How far joining raises the film's levels against the substrate's, from where a common vacuum level puts them."}, "search": ["the learned potential PET-MAD, with D3's dispersion, relaxed 32 placings, and has a work of separation of 0.35 J/m² for this one", "BN ends, before relaxing and in one cell of its face, in BN, BN at 3.2 Å", "AlN ends, before relaxing and in one cell of its face, in AlN, AlN at 0.9 Å, AlN at 2.7 Å"], "other_endings": [], "bonding": "shortest distance across 1.70 Å (N–B, the film's atom first); contacts within 1.17 times their covalent radii and 0.7 Å of both atoms' shortest: N–B 1.5 per nm² at 1.70 Å", "structure": {"cell_A": [[-5.005, 0.0, 0.0], [0.0, -13.002, 0.0], [0.0, 0.0, 50.4]], "symbols": "B N B N B N B N B N B N B N B N B N B N B N B N B N B N B N B N B N B N B N B N B N B N B N B N B N B N B N B N B N B N B N B N B N B N B N B N B N B N B N B N B N B N B N B N B N B N B N B N B N B N B N B N B N B N B N B N B N B N B N B N B N B N B N B N B N B N B N B N B N B N B N B N Al N Al N Al N Al N Al N Al N Al N Al N Al N Al N Al N Al N Al N Al N Al N Al N Al N Al N Al N Al N Al N Al N Al N Al N Al N Al N Al N Al N Al N Al N Al N Al N Al N Al N Al N Al N Al N Al N Al N Al N Al N Al N Al N Al N Al N Al N Al N Al N Al N Al N Al N Al N Al N Al N Al N Al N", "substrate_atoms": 144, "positions_from_the_learned_potential_A": [[-3.74, -9.39, 7.32], [-2.49, -10.11, 7.32], [-2.51, -10.12, 10.64], [-3.76, -9.4, 10.64], [-3.75, -9.39, 14.01], [-2.5, -10.11, 14.01], [-2.5, -10.11, 17.24], [-3.75, -9.39, 17.24], [-3.75, -9.37, 20.53], [-2.5, -10.09, 20.53], [-2.51, -10.08, 23.75], [-3.75, -9.35, 23.66], [-1.23, -9.39, 7.32], [-4.99, -10.11, 7.32], [-0.01, -10.12, 10.64], [-1.26, -9.4, 10.64], [-1.25, -9.39, 14.01], [-0.0, -10.11, 14.01], [-0.0, -10.11, 17.24], [-1.25, -9.39, 17.24], [-1.25, -9.37, 20.53], [-5.0, -10.09, 20.53], [-4.99, -10.08, 23.74], [-1.25, -9.37, 23.79], [-2.49, -7.22, 7.32], [-1.23, -7.95, 7.32], [-1.26, -7.96, 10.64], [-2.51, -7.23, 10.64], [-2.5, -7.22, 14.01], [-1.25, -7.95, 14.01], [-1.25, -7.95, 17.24], [-2.5, -7.22, 17.24], [-2.5, -7.2, 20.56], [-1.25, -7.93, 20.54], [-1.25, -7.91, 23.76], [-2.5, -7.18, 23.8], [-3.74, -5.06, 7.32], [-2.49, -5.78, 7.32], [-2.51, -5.79, 10.64], [-3.76, -5.07, 10.64], [-3.75, -5.06, 14.01], [-2.5, -5.78, 14.01], [-2.5, -5.78, 17.24], [-3.75, -5.06, 17.24], [-3.75, -5.04, 20.64], [-2.5, -5.76, 20.61], [-2.52, -5.74, 24.02], [-3.75, -5.04, 24.15], [-4.99, -7.22, 7.32], [-3.74, -7.95, 7.32], [-3.76, -7.96, 10.64], [-0.01, -7.23, 10.64], [-0.0, -7.22, 14.01], [-3.75, -7.95, 14.01], [-3.75, -7.95, 17.24], [-0.0, -7.22, 17.24], [-5.0, -7.2, 20.56], [-3.75, -7.92, 20.54], [-3.75, -7.91, 23.76], [-0.01, -7.18, 23.79], [-1.23, -5.06, 7.32], [-4.99, -5.78, 7.32], [-0.01, -5.79, 10.64], [-1.26, -5.07, 10.64], [-1.25, -5.06, 14.01], [-0.0, -5.78, 14.01], [-0.0, -5.78, 17.24], [-1.25, -5.06, 17.24], [-1.25, -5.04, 20.63], [-5.0, -5.76, 20.61], [-4.98, -5.74, 24.0], [-1.25, -5.02, 24.14], [-2.49, -2.89, 7.32], [-1.23, -3.61, 7.32], [-1.26, -3.62, 10.64], [-2.51, -2.9, 10.64], [-2.5, -2.89, 14.01], [-1.25, -3.61, 14.01], [-1.25, -3.61, 17.24], [-2.5, -2.89, 17.24], [-2.5, -2.87, 20.67], [-1.25, -3.59, 20.67], [-1.27, -3.56, 24.22], [-2.5, -2.84, 24.33], [-3.74, -0.72, 7.32], [-2.49, -1.44, 7.32], [-2.51, -1.45, 10.64], [-3.76, -0.73, 10.64], [-3.75, -0.72, 14.01], [-2.5, -1.44, 14.01], [-2.5, -1.44, 17.24], [-3.75, -0.72, 17.24], [-3.75, -0.7, 20.62], [-2.5, -1.42, 20.64], [-2.51, -1.42, 24.17], [-3.74, -0.72, 23.87], [-4.99, -2.89, 7.32], [-3.74, -3.61, 7.32], [-3.76, -3.62, 10.64], [-0.01, -2.9, 10.64], [-5.0, -2.89, 14.01], [-3.75, -3.61, 14.01], [-3.75, -3.61, 17.24], [-5.0, -2.89, 17.24], [-5.0, -2.87, 20.67], [-3.75, -3.59, 20.66], [-3.75, -3.62, 24.74], [-0.02, -2.85, 24.33], [-1.23, -0.72, 7.32], [-4.99, -1.44, 7.32], [-0.01, -1.45, 10.64], [-1.26, -0.73, 10.64], [-1.25, -0.72, 14.01], [-0.0, -1.44, 14.01], [-0.0, -1.44, 17.24], [-1.25, -0.72, 17.24], [-1.25, -0.7, 20.62], [-5.0, -1.42, 20.64], [-4.98, -1.42, 24.14], [-1.24, -0.66, 24.29], [-2.49, -11.56, 7.32], [-1.23, -12.28, 7.32], [-1.26, -12.29, 10.64], [-2.51, -11.57, 10.64], [-2.5, -11.56, 14.01], [-1.25, -12.28, 14.01], [-1.25, -12.28, 17.24], [-2.5, -11.56, 17.24], [-2.5, -11.54, 20.56], [-1.25, -12.26, 20.57], [-1.25, -12.23, 23.93], [-2.5, -11.54, 23.8], [-4.99, -11.56, 7.32], [-3.74, -12.28, 7.32], [-3.76, -12.29, 10.64], [-0.01, -11.57, 10.64], [-5.0, -11.56, 14.01], [-3.75, -12.28, 14.01], [-3.75, -12.28, 17.24], [-5.0, -11.56, 17.24], [-5.0, -11.54, 20.56], [-3.75, -12.26, 20.58], [-3.75, -12.27, 23.83], [-5.0, -11.54, 23.79], [-3.17, -11.81, 42.93], [-1.41, -11.82, 43.08], [-0.82, -10.19, 42.4], [-3.9, -10.19, 42.38], [-3.27, -10.19, 40.51], [-1.37, -10.19, 40.52], [-0.8, -8.56, 39.71], [-3.88, -8.56, 39.73], [-3.28, -11.81, 37.92], [-1.37, -11.81, 37.9], [-0.78, -10.19, 37.06], [-3.87, -10.19, 37.08], [-3.28, -10.19, 35.28], [-1.37, -10.19, 35.26], [-0.78, -8.56, 34.42], [-3.87, -8.56, 34.44], [-3.28, -11.81, 32.64], [-1.37, -11.81, 32.62], [-0.78, -10.19, 31.78], [-3.87, -10.19, 31.79], [-3.3, -10.2, 30.0], [-1.37, -10.2, 29.96], [-0.77, -8.57, 29.2], [-3.87, -8.56, 29.2], [-3.33, -11.82, 27.34], [-1.41, -11.82, 27.31], [-0.68, -10.19, 26.79], [-3.91, -10.19, 26.66], [-3.17, -2.06, 42.93], [-1.41, -2.06, 43.08], [-0.82, -0.44, 42.4], [-3.9, -0.44, 42.38], [-3.27, -0.44, 40.51], [-1.37, -0.44, 40.52], [-0.8, -11.81, 39.71], [-3.88, -11.82, 39.73], [-3.28, -2.06, 37.92], [-1.37, -2.06, 37.9], [-0.78, -0.44, 37.06], [-3.87, -0.44, 37.08], [-3.28, -0.44, 35.28], [-1.37, -0.44, 35.26], [-0.78, -11.81, 34.42], [-3.87, -11.81, 34.44], [-3.28, -2.06, 32.64], [-1.37, -2.06, 32.62], [-0.78, -0.44, 31.78], [-3.87, -0.44, 31.79], [-3.3, -0.45, 29.99], [-1.38, -0.45, 29.96], [-0.77, -11.83, 29.16], [-3.88, -11.82, 29.19], [-3.31, -2.05, 27.33], [-1.39, -2.08, 27.32], [-0.73, -0.44, 26.63], [-3.93, -0.45, 26.68], [-3.17, -5.31, 42.93], [-1.41, -5.31, 43.08], [-0.82, -3.69, 42.4], [-3.9, -3.69, 42.38], [-3.27, -3.69, 40.51], [-1.37, -3.69, 40.52], [-0.8, -2.06, 39.71], [-3.88, -2.06, 39.73], [-3.28, -5.31, 37.92], [-1.37, -5.31, 37.9], [-0.78, -3.69, 37.06], [-3.87, -3.69, 37.08], [-3.28, -3.69, 35.28], [-1.37, -3.69, 35.26], [-0.78, -2.06, 34.42], [-3.87, -2.06, 34.44], [-3.28, -5.31, 32.64], [-1.37, -5.31, 32.62], [-0.78, -3.69, 31.78], [-3.87, -3.69, 31.79], [-3.28, -3.68, 30.0], [-1.37, -3.68, 29.97], [-0.77, -2.06, 29.16], [-3.87, -2.1, 29.15], [-3.29, -5.33, 27.31], [-1.37, -5.28, 27.33], [-0.7, -3.67, 26.65], [-3.86, -3.7, 26.43], [-3.17, -8.56, 42.93], [-1.41, -8.56, 43.08], [-0.82, -6.94, 42.4], [-3.9, -6.94, 42.38], [-3.27, -6.94, 40.51], [-1.37, -6.94, 40.52], [-0.8, -5.31, 39.71], [-3.88, -5.31, 39.73], [-3.28, -8.56, 37.92], [-1.37, -8.56, 37.9], [-0.78, -6.94, 37.06], [-3.87, -6.94, 37.08], [-3.28, -6.94, 35.28], [-1.37, -6.94, 35.26], [-0.78, -5.31, 34.42], [-3.87, -5.31, 34.44], [-3.28, -8.56, 32.64], [-1.37, -8.56, 32.62], [-0.78, -6.94, 31.78], [-3.87, -6.94, 31.79], [-3.3, -6.93, 29.99], [-1.37, -6.92, 29.96], [-0.77, -5.29, 29.18], [-3.87, -5.28, 29.15], [-3.31, -8.57, 27.35], [-1.4, -8.56, 27.35], [-0.65, -6.94, 26.82], [-3.89, -6.94, 26.69]], "relaxed_positions_A": [[-3.74, -9.39, 7.32], [-2.49, -10.11, 7.32], [-2.51, -10.12, 10.64], [-3.76, -9.4, 10.64], [-3.75, -9.39, 14.01], [-2.5, -10.11, 14.01], [-2.5, -10.11, 17.24], [-3.75, -9.39, 17.24], [-3.77, -9.37, 20.48], [-2.52, -10.1, 20.48], [-2.55, -10.11, 23.65], [-3.79, -9.38, 23.56], [-1.23, -9.39, 7.32], [-4.99, -10.11, 7.32], [-0.01, -10.12, 10.64], [-1.26, -9.4, 10.64], [-1.25, -9.39, 14.01], [0.0, -10.11, 14.01], [0.0, -10.11, 17.24], [-1.25, -9.39, 17.24], [-1.27, -9.38, 20.48], [-5.02, -10.1, 20.48], [-5.03, -10.11, 23.64], [-1.28, -9.39, 23.7], [-2.49, -7.22, 7.32], [-1.23, -7.95, 7.32], [-1.26, -7.96, 10.64], [-2.51, -7.23, 10.64], [-2.5, -7.22, 14.01], [-1.25, -7.95, 14.01], [-1.25, -7.95, 17.24], [-2.5, -7.22, 17.24], [-2.52, -7.21, 20.52], [-1.27, -7.93, 20.5], [-1.29, -7.93, 23.67], [-2.54, -7.2, 23.7], [-3.74, -5.06, 7.32], [-2.49, -5.78, 7.32], [-2.51, -5.79, 10.64], [-3.76, -5.07, 10.64], [-3.75, -5.06, 14.01], [-2.5, -5.78, 14.01], [-2.5, -5.78, 17.24], [-3.75, -5.06, 17.24], [-3.77, -5.04, 20.59], [-2.52, -5.76, 20.56], [-2.55, -5.76, 23.92], [-3.78, -5.06, 24.07], [-4.99, -7.22, 7.32], [-3.74, -7.95, 7.32], [-3.76, -7.96, 10.64], [-0.01, -7.23, 10.64], [0.0, -7.22, 14.01], [-3.75, -7.95, 14.01], [-3.75, -7.95, 17.24], [0.0, -7.22, 17.24], [-5.02, -7.21, 20.52], [-3.77, -7.93, 20.49], [-3.79, -7.93, 23.66], [-0.04, -7.21, 23.7], [-1.23, -5.06, 7.32], [-4.99, -5.78, 7.32], [-0.01, -5.79, 10.64], [-1.26, -5.07, 10.64], [-1.25, -5.06, 14.01], [0.0, -5.78, 14.01], [0.0, -5.78, 17.24], [-1.25, -5.06, 17.24], [-1.27, -5.04, 20.59], [-5.02, -5.76, 20.57], [-5.01, -5.76, 23.91], [-1.28, -5.05, 24.05], [-2.49, -2.89, 7.32], [-1.23, -3.61, 7.32], [-1.26, -3.62, 10.64], [-2.51, -2.9, 10.64], [-2.5, -2.89, 14.01], [-1.25, -3.61, 14.01], [-1.25, -3.61, 17.24], [-2.5, -2.89, 17.24], [-2.52, -2.88, 20.62], [-1.26, -3.6, 20.62], [-1.3, -3.59, 24.12], [-2.54, -2.87, 24.22], [-3.74, -0.72, 7.32], [-2.49, -1.44, 7.32], [-2.51, -1.45, 10.64], [-3.76, -0.73, 10.64], [-3.75, -0.72, 14.01], [-2.5, -1.44, 14.01], [-2.5, -1.44, 17.24], [-3.75, -0.72, 17.24], [-3.77, -0.71, 20.57], [-2.51, -1.43, 20.59], [-2.55, -1.45, 24.04], [-3.78, -0.75, 23.77], [-4.99, -2.89, 7.32], [-3.74, -3.61, 7.32], [-3.76, -3.62, 10.64], [-0.01, -2.9, 10.64], [-5.0, -2.89, 14.01], [-3.75, -3.61, 14.01], [-3.75, -3.61, 17.24], [-5.0, -2.89, 17.24], [-5.02, -2.87, 20.61], [-3.77, -3.6, 20.61], [-3.78, -3.64, 24.65], [-0.05, -2.88, 24.26], [-1.23, -0.72, 7.32], [-4.99, -1.44, 7.32], [-0.01, -1.45, 10.64], [-1.26, -0.73, 10.64], [-1.25, -0.72, 14.01], [0.0, -1.44, 14.01], [0.0, -1.44, 17.24], [-1.25, -0.72, 17.24], [-1.27, -0.71, 20.57], [-5.02, -1.43, 20.59], [-5.02, -1.45, 24.03], [-1.27, -0.69, 24.12], [-2.49, -11.56, 7.32], [-1.23, -12.28, 7.32], [-1.26, -12.29, 10.64], [-2.51, -11.57, 10.64], [-2.5, -11.56, 14.01], [-1.25, -12.28, 14.01], [-1.25, -12.28, 17.24], [-2.5, -11.56, 17.24], [-2.52, -11.54, 20.5], [-1.27, -12.26, 20.52], [-1.29, -12.26, 23.81], [-2.54, -11.56, 23.7], [-4.99, -11.56, 7.32], [-3.74, -12.28, 7.32], [-3.76, -12.29, 10.64], [-0.01, -11.57, 10.64], [-5.0, -11.56, 14.01], [-3.75, -12.28, 14.01], [-3.75, -12.28, 17.24], [-5.0, -11.56, 17.24], [-5.02, -11.54, 20.5], [-3.77, -12.27, 20.52], [-3.78, -12.3, 23.73], [-5.03, -11.56, 23.7], [-3.15, -11.81, 42.87], [-1.38, -11.81, 43.03], [-0.79, -10.18, 42.34], [-3.88, -10.18, 42.32], [-3.25, -10.18, 40.46], [-1.35, -10.18, 40.46], [-0.77, -8.56, 39.65], [-3.85, -8.56, 39.67], [-3.26, -11.81, 37.86], [-1.34, -11.81, 37.84], [-0.76, -10.18, 37.0], [-3.84, -10.18, 37.02], [-3.26, -10.18, 35.22], [-1.34, -10.18, 35.2], [-0.76, -8.56, 34.36], [-3.84, -8.56, 34.38], [-3.26, -11.81, 32.58], [-1.34, -11.81, 32.56], [-0.76, -10.18, 31.72], [-3.84, -10.18, 31.74], [-3.27, -10.19, 29.93], [-1.34, -10.19, 29.91], [-0.74, -8.56, 29.12], [-3.84, -8.56, 29.14], [-3.31, -11.81, 27.26], [-1.38, -11.81, 27.24], [-0.67, -10.18, 26.69], [-3.9, -10.18, 26.6], [-3.15, -2.06, 42.87], [-1.38, -2.06, 43.03], [-0.79, -0.43, 42.34], [-3.88, -0.43, 42.32], [-3.25, -0.43, 40.46], [-1.35, -0.43, 40.46], [-0.77, -11.81, 39.65], [-3.85, -11.81, 39.67], [-3.26, -2.06, 37.86], [-1.34, -2.06, 37.84], [-0.76, -0.43, 37.0], [-3.84, -0.43, 37.02], [-3.26, -0.43, 35.22], [-1.34, -0.43, 35.2], [-0.76, -11.81, 34.36], [-3.84, -11.81, 34.38], [-3.26, -2.06, 32.58], [-1.34, -2.06, 32.56], [-0.76, -0.43, 31.72], [-3.84, -0.43, 31.74], [-3.27, -0.44, 29.92], [-1.35, -0.44, 29.9], [-0.75, -11.82, 29.09], [-3.85, -11.82, 29.13], [-3.29, -2.05, 27.24], [-1.37, -2.07, 27.25], [-0.7, -0.44, 26.57], [-3.91, -0.44, 26.61], [-3.15, -5.31, 42.87], [-1.38, -5.31, 43.03], [-0.79, -3.68, 42.34], [-3.88, -3.68, 42.32], [-3.25, -3.68, 40.46], [-1.35, -3.68, 40.46], [-0.77, -2.06, 39.65], [-3.85, -2.06, 39.67], [-3.26, -5.31, 37.86], [-1.34, -5.31, 37.84], [-0.76, -3.68, 37.0], [-3.84, -3.68, 37.02], [-3.26, -3.68, 35.22], [-1.34, -3.68, 35.2], [-0.76, -2.06, 34.36], [-3.84, -2.06, 34.38], [-3.26, -5.31, 32.58], [-1.34, -5.31, 32.56], [-0.76, -3.68, 31.72], [-3.84, -3.68, 31.74], [-3.26, -3.68, 29.94], [-1.34, -3.67, 29.92], [-0.75, -2.06, 29.09], [-3.85, -2.09, 29.09], [-3.27, -5.32, 27.24], [-1.35, -5.27, 27.26], [-0.68, -3.66, 26.55], [-3.84, -3.7, 26.35], [-3.15, -8.56, 42.87], [-1.38, -8.56, 43.03], [-0.79, -6.93, 42.34], [-3.88, -6.93, 42.32], [-3.25, -6.93, 40.46], [-1.35, -6.93, 40.46], [-0.77, -5.31, 39.65], [-3.85, -5.31, 39.67], [-3.26, -8.56, 37.86], [-1.34, -8.56, 37.84], [-0.76, -6.93, 37.0], [-3.84, -6.93, 37.02], [-3.26, -6.93, 35.22], [-1.34, -6.93, 35.2], [-0.76, -5.31, 34.36], [-3.84, -5.31, 34.38], [-3.26, -8.56, 32.58], [-1.34, -8.56, 32.56], [-0.76, -6.93, 31.72], [-3.84, -6.93, 31.74], [-3.27, -6.92, 29.92], [-1.34, -6.92, 29.9], [-0.74, -5.28, 29.11], [-3.84, -5.27, 29.09], [-3.29, -8.57, 27.28], [-1.37, -8.55, 27.28], [-0.64, -6.93, 26.72], [-3.87, -6.94, 26.63]], "largest_force_eV_per_A": 0.249}, "run_times": ["structure search with the learned potential PET-MAD and D3 (256 atoms): 874 s on 16 vCPUs (AMD EPYC).", "r²SCAN+rVV10 potentials and edges of a bulk crystal in our DFT code, 2 runs (4 atoms): 3 to 4 s each on 16 vCPUs (AMD EPYC).", "HSE06 band edges of a bulk crystal in our DFT code, 2 runs (4 atoms): 4 to 8 s each on 16 vCPUs (AMD EPYC, Intel Xeon).", "r²SCAN+rVV10 relaxation of a slab in our DFT code, 3 runs (112 to 256 atoms): 44 to 626 s each on 16 vCPUs (AMD EPYC).", "r²SCAN+rVV10 single point of a slab in our DFT code, 3 runs (112 to 256 atoms): 35 to 150 s each on 16 vCPUs (AMD EPYC)."]}